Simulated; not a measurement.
{"formula": "La(SO4)(OH)", "space_group": "P2_1/c", "property": "orbital make-up of the electronic states", "method": {"name": "r²SCAN, with Löwdin's projections of the states", "program": "our DFT code", "known_error": "In our tests on 61 crystals, our DFT code and VASP agreed within 0.05 eV on a centre and 1 point on a share nine times in ten, but another choice of orbitals often changes a share by 10 to 60% of itself, and typically moves a centre by 0.1 eV, or by 0.3 for an early metal's d and 0.7 for a metal's p."}, "notes": ["Our DFT code projects the states on free atoms' orbitals, made orthogonal by Löwdin's method, and our own script averages over energy, so counts and shares are approximate.", "A shell's centre is the mean energy of the middle 80% of its filled states, over all its element's atoms, and its marks are the means around their 10% and 90% points. Its count includes its share of the bonds, so a formally empty shell has one too.", "What a shell has below the lowest energy that is counted, as in the 2s bands of N, O and F, is left out, so its count can be short.", "Energies are from the valence-band top, and states are counted down to −12 eV. A shell may have gaps between its marks, so its centre is a mean and needn't be a level. Weight in a distant band can pull a mark far out, and the centre too.", "The shares of the highest filled and the lowest empty state are means over any states that are degenerate with them. Those within 0.3 eV can differ, since a flatter band nearby can outweigh that state.", "The rest of the states lies in shells that aren't named, such as most elements' outer s, or in no orbital, as between the atoms. Most metals' empty p shells aren't projected on, so their neighbours' counts and shares take in part of that weight.", "The d shell of La is wide enough to take in part of the neighbours' states, so its weight in the filled states can be too high.", "The f shell of La is empty in the free atom, so its count is mixed in from other states, and its weight in the filled states depends much on the projection.", "r²SCAN puts the empty f levels of La too low, so their share of the lowest empty states can be too high.", "The remaining notes are on the crystal's structure and ground state.", "The gap in r²SCAN is typically 20 to 30% too narrow, by our tests."], "structure": {"cell": {"a": 4.555, "b": 12.678, "c": 7.185, "beta": 111.21}, "sites": [["La", "4e", 0.1601, 0.0666, 0.3018], ["H", "4e", 0.2101, 0.6537, 0.968], ["S", "4e", 0.4004, 0.144, 0.8858], ["O", "4e", 0.1958, 0.0696, 0.9483], ["O", "4e", 0.225, 0.2424, 0.8151], ["O", "4e", 0.2364, 0.5865, 0.037], ["O", "4e", 0.3119, 0.665, 0.4427], ["O", "4e", 0.4677, 0.094, 0.7198]], "relaxed_in": "r²SCAN", "starting_structure": "a guess, made by putting other elements into another crystal's structure, and relaxing or resizing it with learned potentials"}, "values": {"filled_shells": {"La 5d": {"electrons_per_atom": 1.1, "centre_eV": -3.22, "lower_mark_eV": -7.1, "upper_mark_eV": -0.7}, "La 4f": {"electrons_per_atom": 0.2, "centre_eV": -1.97, "lower_mark_eV": -5.8, "upper_mark_eV": -0.4}, "H 1s": {"electrons_per_atom": 0.3, "centre_eV": -4.6, "lower_mark_eV": -5.3, "upper_mark_eV": -3.7}, "S 3p": {"electrons_per_atom": 1.2, "centre_eV": -6.02, "lower_mark_eV": -6.5, "upper_mark_eV": -4.1}, "O 2p": {"electrons_per_atom": 4.8, "centre_eV": -2.49, "lower_mark_eV": -6.2, "upper_mark_eV": -0.4}}, "shares_within_0.3_eV_of_the_valence_band_top_percent": {"O 2p": 97, "La 5d": 1, "La 4f": 1, "the rest": 2}, "shares_within_0.3_eV_of_the_conduction_band_bottom_percent": {"La 4f": 96, "La 5d": 2, "O 2p": 1, "the rest": 1}, "shares_of_the_highest_filled_state_percent": {"O 2p": 96, "La 5d": 1, "the rest": 3}, "shares_of_the_lowest_empty_state_percent": {"La 4f": 85, "La 5d": 12, "O 2p": 2, "the rest": 1}}, "ground_state": {"method": "r²SCAN", "program": "our DFT code", "energy_above_hull_meV_per_atom": 0, "magnetic_order": "none"}, "run_times": {"this_property": ["Our DFT code, r²SCAN single point with density of states (32 atoms, 72 k-points, 585-point k-mesh for the density of states): 1.9 min on 16 vCPUs (Intel Xeon)."]}}